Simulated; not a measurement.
{"reaction": "Si2H6 + H → SiH3SiH2 + H2", "what": "Abstraction in the gas: H takes H from Si.", "about": "One reaction of two uncharged molecules in the gas. The first is a precursor for atomic layer or chemical vapour deposition, a fragment of one or the product of its earlier exchanges, and the other a co-reactant, etchant, by-product or radical that it may meet. Such reactions run where doses overlap, and are only analogues of those on a surface. The reaction was listed by rule, so the same pair may react faster in another way, and its molecules may never have been made. Each is taken as a monomer, though some, such as BH3 and many of Al's, dimerise. Formulas show which atoms are joined, and no multiple bonds.", "method": {"program": "PySCF 2.15.1, in Gaussian basis sets with density fitting. Elements beyond Kr have scalar-relativistic core potentials, and lighter ones no relativity.", "search": "The learned potential OrbMol-v2 searched each molecule's shapes, conformers and spins. It sought the path from random guesses with the bonds half made, and by drawing the free molecules together, and followed each saddle down on both sides. Isomers of one complex are taken to interconvert freely.", "structures": "The lowest few forms of each molecule and the lowest path's saddles were relaxed in ωB97X-D3(BJ), in def2-TZVP with def2-SVP on C and H. So were that path's intermediates, and the reactants' complex and the deepest one where the potential binds them by over 34 kJ/mol, in one whole spin. That functional also gave the harmonic vibrations (by finite differences), the dipoles, the Mayer bond orders and the Hirshfeld charges, whose free atoms are spherical, spin-restricted Hartree–Fock ones.", "energies": "Single points on those structures in def2-TZVPD, with no counterpoise correction. ωB97M-V is the main method, and each molecule has the spin that is lowest in it. Open shells are unrestricted, and so is a singlet saddle, pair's complex or molecule with a partly filled d shell, where ωB97X-D3(BJ) finds that lower. Those states were tested for stability only in that functional, from which the others start. The d⁰ molecules of Cr, Ru and Os were tested too, unless a doubt says otherwise, but are taken as open shells only where all four functionals prefer that by 8 kJ/mol or more, since exact exchange favours it. Other singlet molecules are restricted and untested. r²SCAN has no exact exchange, and usually puts barriers too low. Spin–orbit coupling is left out, but for the levels of free O, OH and halogen atoms, which are from separate first-order PBE0 runs in our DFT code.", "CCSD(T)": "On restricted Hartree–Fock orbitals with a frozen core, in def2-TZVPP, plus MP2's change on going to def2-QZVPP. It isn't extrapolated to a complete basis. Transition metals' outer s and p shells, and the d shells of Ga to Br and In to I, are correlated in these valence bases with no counterpoise correction, which overbinds their saddles and complexes (by up to 26 kJ/mol, or 39%, in a few tests in MP2).", "thermal_terms": "Ideal gases at 1 bar, of rigid rotors with unscaled harmonic vibrations, each in one conformer. The entropy of modes under about 100 cm⁻¹ is damped by Grimme's formula. All the methods share these terms.", "rates": "Transition-state theory from the free reactants over each saddle, with Eckart's tunnelling. That is in series with their meeting, as hard spheres 5 Å across, and with the products' parting, by detailed balance with such a meeting (or for a single product, with its falling apart at kT/h). They're forward rates, in the limit of high pressure, with any complex in a steady state. An error of 10 kJ/mol changes one eightfold at 300 °C. The shared entropies' error can be tenfold too, and isn't in the spread."}, "known_errors": ["Against measurements on small molecules, ωB97M-V missed three of our five marks. Its reaction enthalpies are off by 7 kJ/mol on average (8%) in 27 cases with no transition metal, which passed, and by 20 (24%) in 14 with one, which missed. Its 16 rates of abstraction are off threefold on average, which passed. Its 12 other rates are off twentyfold, and their changes between like cases by 106%, which missed. The worst are its only two of transition metals: Ti(NMe2)4 with NH3 is ten million times too slow, for no known reason, and Fe(CO)4 with H2, which changes spin, 20,000 times too fast. Its 20 activation energies are off by 7 kJ/mol (42%), which missed. In that order CCSD(T), which lacks that Ti case, is off by 6%, 16%, elevenfold, eightfold and 21%. Four more cases have no calculated rate. Nearly all the rates are of silanes and germanes, and none is of Mo, W, Ru, Rh or Ir, nor of an exchange between centres, a silylation, an addition to an oxo or a transfer of O.", "In 47 random cases with a rate, most of them small, a separate search from other random starts gave one over ten times higher in 1 (2%), by 300,000 times, and over ten times lower in 2.", "DFT refines only the potential's lowest saddle for a stage, unless that fails. "], "molecules": {"Si2H6": {"spin": "singlet", "reacting_bonds": ["Si–H 1.49 Å, order 0.95"], "charges_e": ["Si +0.20"], "dipole_D": 0.0, "symmetry_number": 6}, "H": {"spin": "doublet", "dipole_D": 0.0, "symmetry_number": 1}, "SiH3SiH2": {"spin": "doublet", "dipole_D": 0.06, "symmetry_number": 1}, "H2": {"spin": "singlet", "reacting_bonds": ["H–H 0.76 Å, order 1.00"], "dipole_D": 0.0, "symmetry_number": 2}}, "reaction_enthalpy_at_298_K_kJ_mol": {"ωB97M-V": -56.7, "PW6B95-D3(BJ)": -62.6, "PBE0-D3(BJ)": -60.7, "r²SCAN-D4": -73.6, "CCSD(T)": -63.1, "range": "16.9 kJ/mol, 27% of their mean size", "signs": "agree"}, "of_which_zero_point_kJ_mol": 1.6, "reaction_entropy_at_298_K_J_mol_K": 33.6, "ωB97M-V_reaction_free_energy_at_1_bar_kJ_mol": {"100 °C": -69.2, "200 °C": -72.7, "300 °C": -76.1, "400 °C": -79.5}, "paths": [{"whole_spin": "doublet", "tries": 240, "path": "The lowest found. A lower one may exist.", "stages": [{"saddle_between": "the reactants' complex and the products' complex, by descents in DFT", "imaginary_mode_cm-1": "930i", "enthalpy_over_the_free_reactants_at_298_K_kJ_mol": {"ωB97M-V": 11.8, "PW6B95-D3(BJ)": 3.1, "PBE0-D3(BJ)": -1.2, "r²SCAN-D4": -13.4, "CCSD(T)": 12.1, "range": "25.5 kJ/mol, 306% of their mean size", "signs": "differ"}, "of_which_zero_point_kJ_mol": -2.8, "entropy_at_298_K_J_mol_K": -73.0, "parting": ["Si–H 1.57 Å, order 0.77"], "forming": ["H–H 1.26 Å, order 0.16"], "charge_on_the_first_reactants_atoms_e": 0.02, "spin_on_them": 0.32, "structure_Å": "Si 0.00 0.00 0.00; H -0.18 -0.13 -1.47; H -0.19 -1.33 0.64; H 1.48 0.45 0.26; Si -1.45 1.59 0.89; H -1.22 1.71 2.36; H -2.87 1.19 0.66; H -1.21 2.91 0.25; H 2.69 0.75 0.44"}]}], "rates": {"°C": [100, 200, 300, 400], "log10_rate_constant_cm3_per_molecule_and_s": {"ωB97M-V": [-11.7, -11.2, -10.9, -10.7], "PW6B95-D3(BJ)": [-10.5, -10.3, -10.1, -10.0], "PBE0-D3(BJ)": [-10.0, -9.9, -9.8, -9.7], "r²SCAN-D4": [-8.8, -8.9, -8.9, -9.0], "CCSD(T)": [-11.7, -11.3, -10.9, -10.7], "range": [2.9, 2.4, 2.0, 1.7]}, "ωB97M-V_log10_chance_per_collision": [-3.0, -2.6, -2.3, -2.1], "ωB97M-V_limited_at_300_°C_by": "a saddle", "ωB97M-V_tunnelling_factor_at_the_highest_saddle": [1.7, 1.4, 1.3, 1.2]}, "run_times": ["search over shapes, conformers and spins, with the learned potential OrbMol-v2, 3 runs (2 to 8 atoms): 12 to 16 s each on 4 vCPUs (Intel Xeon).", "ωB97X-D3(BJ) relaxations and vibrations, and single points in four functionals, in PySCF, 4 runs (1 to 8 atoms): 3 to 95 s each on 4 vCPUs (AMD EPYC).", "search for a reaction's path, with the learned potential OrbMol-v2, 2 runs (9 atoms): 89 to 161 s each on 16 vCPUs (AMD EPYC, Intel Xeon).", "ωB97X-D3(BJ) saddle search and vibrations, and single points in four functionals, in PySCF (9 atoms): 323 s on 4 vCPUs (Intel Xeon).", "CCSD(T) in a triple-zeta basis, and MP2 in that and a quadruple-zeta one, in PySCF (9 atoms): 270 s on 8 vCPUs (AMD EPYC).", "CCSD(T) in a triple-zeta basis, and MP2 in that and a quadruple-zeta one, in PySCF, 4 runs (1 to 8 atoms): 2 to 119 s each on 4 vCPUs (AMD EPYC)."]}